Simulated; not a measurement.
{"series": "Single impacts of Ar on bare α-quartz SiO₂(0001), closed by siloxane bridges, along the normal, aimed at a point 0.1 Å from the highest Si atom", "what_changes": "the impact's energy", "about": "These values are gathered from the members' own records, and the series may have further members that aren't given here. A pair of members is compared in the methods that have both. The methods disagree on it if two put it in opposite orders, each by more than any stated margin, and it's otherwise too close to tell if one is within that margin. Signs are counted likewise. A percentage is null where the mean size is within the margin. Agreement between methods doesn't show that they're right.", "quantities": [{"quantity": "the share of its energy that the projectile takes away, in %", "methods_and_checks": ["Each value is from one trajectory of a neutral atom into a slab at rest, by Born–Oppenheimer dynamics in VASP in the functional that is named. It hasn't been checked against measurements. The periodic cells are small, which can change what leaves and the damage. Such cells were tested against much larger ones with Ar, on a learned potential. Where either cell lost an atom off its top, both lost as many in about 70%. The counts of broken bonds differed by 28% of their mean. Bonds are judged by distance."], "members": [{"member": "25 eV", "note": "In r²SCAN: The Ar is reflected, and keeps 2.93 eV (11.7% of its energy). Nothing else leaves within 537 fs. No bond is left broken or new.", "r²SCAN": 11.7}, {"member": "50 eV", "note": "In r²SCAN: The Ar is reflected, and keeps 2.58 eV (5.2% of its energy). Nothing else leaves within 379 fs. Once relaxed, atoms of the slab that have moved by over 1 Å: 1 Si and 10 O (the deepest began 2.3 Å beneath the host's top). The furthest move is 2.22 Å. Bonds between its remaining atoms that are broken: 1 Si–O. New ones: 2 Si–O (1.74 to 1.76 Å).", "r²SCAN": 5.2}]}, {"quantity": "the projectile's greatest depth beneath the host's highest atom, in Å", "methods_and_checks": ["Each value is from one trajectory of a neutral atom into a slab at rest, by Born–Oppenheimer dynamics in VASP in the functional that is named. It hasn't been checked against measurements."], "members": [{"member": "25 eV", "r²SCAN": -0.71}, {"member": "50 eV", "r²SCAN": -0.45}]}, {"quantity": "the greatest kinetic energy of any of the slab's atoms, in eV", "methods_and_checks": ["Each value is from one trajectory of a neutral atom into a slab at rest, by Born–Oppenheimer dynamics in VASP in the functional that is named. It hasn't been checked against measurements."], "members": [{"member": "25 eV", "r²SCAN": 4.64}, {"member": "50 eV", "r²SCAN": 16.43}]}, {"quantity": "the potential energy at the step with the greatest force on the projectile, in eV", "methods_and_checks": ["Single points in VASP on structures from one r²SCAN trajectory for each member, counted from the slab at rest and the projectile far away. All the methods share those structures, and what an impact leaves is partly chance, so their agreement doesn't make a jump between members a trend. No such energy has been checked against a measurement."], "members": [{"member": "25 eV", "r²SCAN": 15.79, "r²SCAN+rVV10": 15.64, "PBEsol": 15.17, "RPBE": 16.57}, {"member": "50 eV", "r²SCAN": 29.93, "r²SCAN+rVV10": 29.77, "PBEsol": 28.97, "RPBE": 30.7, "HSE06": 29.8}], "agreement": {"margin": 0.2, "all methods": {"on_each_member's_sign": {"agree": 2, "disagree": 0}, "on_each_pair's_order": {"agree": 1, "disagree": 0}}, "r²SCAN+rVV10 against r²SCAN": {"on_each_member's_sign": {"agree": 2, "disagree": 0}, "on_each_pair's_order": {"agree": 1, "disagree": 0}, "mean_difference": -0.155, "mean_absolute_difference_as_percent_of_the_mean_size": 0.7, "mean_absolute_difference_in_changes_between_members_as_percent_of_their_mean_size": 0.1}, "PBEsol against r²SCAN": {"on_each_member's_sign": {"agree": 2, "disagree": 0}, "on_each_pair's_order": {"agree": 1, "disagree": 0}, "mean_difference": -0.79, "mean_absolute_difference_as_percent_of_the_mean_size": 3.5, "mean_absolute_difference_in_changes_between_members_as_percent_of_their_mean_size": 2.4}, "RPBE against r²SCAN": {"on_each_member's_sign": {"agree": 2, "disagree": 0}, "on_each_pair's_order": {"agree": 1, "disagree": 0}, "mean_difference": 0.775, "mean_absolute_difference_as_percent_of_the_mean_size": 3.4, "mean_absolute_difference_in_changes_between_members_as_percent_of_their_mean_size": 0.1}}}]}